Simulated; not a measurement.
{"series": "Reactions of SiH(CH3)3 in the gas: exchange at Si–CH3", "what_changes": "the other molecule", "about": "These values are gathered from the members' own records, and the series may have further members that aren't given here. A pair of members is compared in the methods that have both. The methods disagree on it if two put it in opposite orders, each by more than any stated margin, and it's otherwise too close to tell if one is within that margin. Signs are counted likewise. A percentage is null where the mean size is within the margin. Agreement between methods doesn't show that they're right.", "quantities": [{"quantity": "the reaction's enthalpy at 298 K, in kJ/mol", "methods_and_checks": ["Single points in def2-TZVPD in PySCF, on ωB97X-D3(BJ) structures (or in a few cases ωB97X-V's) that the learned potential OrbMol-v2 proposed, with harmonic thermal terms. Each is one reaction of free molecules in the gas, which was listed by rule, and the pair may react faster in another way. Against measurements on small molecules, ωB97M-V missed three of our five marks. Its reaction enthalpies are off by 7 kJ/mol on average (8%) in 27 cases with no transition metal, which passed, and by 20 (24%) in 14 with one, which missed. Its 16 rates of abstraction are off threefold on average, which passed. Its 12 other rates are off twentyfold, and their changes between like cases by 106%, which missed. The worst are its only two of transition metals: Ti(NMe2)4 with NH3 is ten million times too slow, for no known reason, and Fe(CO)4 with H2, which changes spin, 20,000 times too fast. Its 20 activation energies are off by 7 kJ/mol (42%), which missed. In that order CCSD(T), which lacks that Ti case, is off by 6%, 16%, elevenfold, eightfold and 21%. Four more cases have no calculated rate. Nearly all the rates are of silanes and germanes, and none is of Mo, W, Ru, Rh or Ir, nor of an exchange between centres, a silylation, an addition to an oxo or a transfer of O."], "members": [{"member": "SiH(CH3)3 + AlCl3 → SiHCl(CH3)2 + Al(CH3)Cl2", "ωB97M-V": 29.4, "PW6B95-D3(BJ)": 29.6, "PBE0-D3(BJ)": 29.4, "r²SCAN-D4": 32.0}, {"member": "SiH(CH3)3 + AlH3 → SiH2(CH3)2 + AlH2(CH3)", "ωB97M-V": 1.0, "PW6B95-D3(BJ)": -1.0, "PBE0-D3(BJ)": 0.3, "r²SCAN-D4": -1.2}, {"member": "SiH(CH3)3 + BH3 → SiH2(CH3)2 + BH2CH3", "ωB97M-V": -10.7, "PW6B95-D3(BJ)": -13.8, "PBE0-D3(BJ)": -13.8, "r²SCAN-D4": -13.8}, {"member": "SiH(CH3)3 + CH3C(O)OH → SiH(CH3)2(OC(CH3)(O)) + CH4", "ωB97M-V": -103.0, "PW6B95-D3(BJ)": -104.3, "PBE0-D3(BJ)": -94.8, "r²SCAN-D4": -103.5}, {"member": "SiH(CH3)3 + CH3CH2OH → SiH(CH3)2(OCH2CH3) + CH4", "ωB97M-V": -106.9, "PW6B95-D3(BJ)": -107.9, "PBE0-D3(BJ)": -99.6, "r²SCAN-D4": -109.0}, {"member": "SiH(CH3)3 + CH3OH → SiH(CH3)2(OCH3) + CH4", "ωB97M-V": -106.1, "PW6B95-D3(BJ)": -107.1, "PBE0-D3(BJ)": -98.7, "r²SCAN-D4": -108.4}, {"member": "SiH(CH3)3 + CH3SH → SiH(CH3)2(SCH3) + CH4", "ωB97M-V": -61.4, "PW6B95-D3(BJ)": -66.2, "PBE0-D3(BJ)": -65.3, "r²SCAN-D4": -66.2}, {"member": "SiH(CH3)3 + GeH4 → SiH2(CH3)2 + GeH3CH3", "ωB97M-V": 18.6, "PW6B95-D3(BJ)": 16.6, "PBE0-D3(BJ)": 17.7, "r²SCAN-D4": 19.0}, {"member": "SiH(CH3)3 + H2 → SiH2(CH3)2 + CH4", "ωB97M-V": -11.9, "PW6B95-D3(BJ)": -15.3, "PBE0-D3(BJ)": -13.0, "r²SCAN-D4": -10.5}, {"member": "SiH(CH3)3 + HBr → SiHBr(CH3)2 + CH4", "ωB97M-V": -103.9, "PW6B95-D3(BJ)": -108.1, "PBE0-D3(BJ)": -105.1, "r²SCAN-D4": -106.8}, {"member": "SiH(CH3)3 + HCOOH → SiH(CH3)2(OCHO) + CH4", "ωB97M-V": -103.1, "PW6B95-D3(BJ)": -104.6, "PBE0-D3(BJ)": -95.2, "r²SCAN-D4": -103.8}, {"member": "SiH(CH3)3 + HCl → SiHCl(CH3)2 + CH4", "ωB97M-V": -107.8, "PW6B95-D3(BJ)": -111.6, "PBE0-D3(BJ)": -107.1, "r²SCAN-D4": -111.1}, {"member": "SiH(CH3)3 + HI → SiHI(CH3)2 + CH4", "ωB97M-V": -91.0, "PW6B95-D3(BJ)": -97.1, "PBE0-D3(BJ)": -96.0, "r²SCAN-D4": -94.9}, {"member": "SiH(CH3)3 + N2H4 → SiH(CH3)2(NHNH2) + CH4", "ωB97M-V": -59.4, "PW6B95-D3(BJ)": -59.7, "PBE0-D3(BJ)": -54.9, "r²SCAN-D4": -60.0}, {"member": "SiH(CH3)3 + PH3 → CH3SiH(CH3)PH2 + CH4", "ωB97M-V": -18.4, "PW6B95-D3(BJ)": -25.2, "PBE0-D3(BJ)": -27.7, "r²SCAN-D4": -25.6}, {"member": "SiH(CH3)3 + Si(CH3)3(N(CH3)2) → SiH(CH3)2(N(CH3)2) + Si(CH3)4", "ωB97M-V": 1.0, "PW6B95-D3(BJ)": 0.7, "PBE0-D3(BJ)": 0.5, "r²SCAN-D4": 0.8}, {"member": "SiH(CH3)3 + Si2H6 → CH3SiH(CH3)SiH3 + SiH3CH3", "ωB97M-V": 7.3, "PW6B95-D3(BJ)": 6.0, "PBE0-D3(BJ)": 6.1, "r²SCAN-D4": 7.2}, {"member": "SiH(CH3)3 + Si2H6 → SiH2(CH3)2 + CH3SiH2SiH3", "ωB97M-V": 6.2, "PW6B95-D3(BJ)": 4.9, "PBE0-D3(BJ)": 5.1, "r²SCAN-D4": 5.9}, {"member": "SiH(CH3)3 + SiCl(CH3)3 → SiHCl(CH3)2 + Si(CH3)4", "ωB97M-V": 6.2, "PW6B95-D3(BJ)": 6.3, "PBE0-D3(BJ)": 6.4, "r²SCAN-D4": 6.4}, {"member": "SiH(CH3)3 + SiH2Cl2 → SiHCl(CH3)2 + SiH2ClCH3", "ωB97M-V": -20.7, "PW6B95-D3(BJ)": -20.5, "PBE0-D3(BJ)": -20.8, "r²SCAN-D4": -20.5}, {"member": "SiH(CH3)3 + SiH3N(CH3)2 → SiH(CH3)2(N(CH3)2) + SiH3CH3", "ωB97M-V": -6.4, "PW6B95-D3(BJ)": -5.7, "PBE0-D3(BJ)": -6.0, "r²SCAN-D4": -6.2}, {"member": "SiH(CH3)3 + SiH4 → CH3SiH(CH3)SiH3 + CH4", "ωB97M-V": 8.9, "PW6B95-D3(BJ)": -1.8, "PBE0-D3(BJ)": -6.1, "r²SCAN-D4": -1.1}, {"member": "SiH(CH3)3 + SiH4 → SiH2(CH3)2 + SiH3CH3", "ωB97M-V": 4.7, "PW6B95-D3(BJ)": 3.3, "PBE0-D3(BJ)": 3.8, "r²SCAN-D4": 4.3}, {"member": "SiH(CH3)3 + Zn(C2H5)2 → SiH(CH2CH3)(CH3)2 + Zn(C2H5)(CH3)", "ωB97M-V": -9.9, "PW6B95-D3(BJ)": -8.6, "PBE0-D3(BJ)": -8.9, "r²SCAN-D4": -8.0}], "agreement": {"margin": 4.0, "all methods": {"on_each_member's_sign": {"agree": 20, "disagree": 1, "too_close_to_tell": 3}, "on_each_pair's_order": {"agree": 236, "disagree": 3, "too_close_to_tell": 37}}, "PW6B95-D3(BJ) against ωB97M-V": {"on_each_member's_sign": {"agree": 20, "disagree": 0, "too_close_to_tell": 4}, "on_each_pair's_order": {"agree": 241, "disagree": 1, "too_close_to_tell": 34}, "mean_difference": -2.24, "mean_absolute_difference_as_percent_of_the_mean_size": 5.9, "mean_absolute_difference_in_changes_between_members_as_percent_of_their_mean_size": 5.4}, "PBE0-D3(BJ) against ωB97M-V": {"on_each_member's_sign": {"agree": 20, "disagree": 1, "too_close_to_tell": 3}, "on_each_pair's_order": {"agree": 236, "disagree": 3, "too_close_to_tell": 37}, "mean_difference": -0.267, "mean_absolute_difference_as_percent_of_the_mean_size": 8.1, "mean_absolute_difference_in_changes_between_members_as_percent_of_their_mean_size": 10.1}, "r²SCAN-D4 against ωB97M-V": {"on_each_member's_sign": {"agree": 21, "disagree": 0, "too_close_to_tell": 3}, "on_each_pair's_order": {"agree": 242, "disagree": 1, "too_close_to_tell": 33}, "mean_difference": -1.57, "mean_absolute_difference_as_percent_of_the_mean_size": 5.1, "mean_absolute_difference_in_changes_between_members_as_percent_of_their_mean_size": 5.6}}}, {"quantity": "the enthalpy of the fastest path's highest saddle over the free reactants at 298 K, in kJ/mol", "methods_and_checks": ["Single points in def2-TZVPD in PySCF, on ωB97X-D3(BJ) structures (or in a few cases ωB97X-V's) that the learned potential OrbMol-v2 proposed, with harmonic thermal terms. Each is one reaction of free molecules in the gas, which was listed by rule, and the pair may react faster in another way. Against measurements on small molecules, ωB97M-V missed three of our five marks. Its reaction enthalpies are off by 7 kJ/mol on average (8%) in 27 cases with no transition metal, which passed, and by 20 (24%) in 14 with one, which missed. Its 16 rates of abstraction are off threefold on average, which passed. Its 12 other rates are off twentyfold, and their changes between like cases by 106%, which missed. The worst are its only two of transition metals: Ti(NMe2)4 with NH3 is ten million times too slow, for no known reason, and Fe(CO)4 with H2, which changes spin, 20,000 times too fast. Its 20 activation energies are off by 7 kJ/mol (42%), which missed. In that order CCSD(T), which lacks that Ti case, is off by 6%, 16%, elevenfold, eightfold and 21%. Four more cases have no calculated rate. Nearly all the rates are of silanes and germanes, and none is of Mo, W, Ru, Rh or Ir, nor of an exchange between centres, a silylation, an addition to an oxo or a transfer of O."], "members": [{"member": "SiH(CH3)3 + AlCl3 → SiHCl(CH3)2 + Al(CH3)Cl2", "ωB97M-V": 102.5, "PW6B95-D3(BJ)": 96.5, "PBE0-D3(BJ)": 96.3, "r²SCAN-D4": 101.4}, {"member": "SiH(CH3)3 + AlH3 → SiH2(CH3)2 + AlH2(CH3)", "ωB97M-V": 79.4, "PW6B95-D3(BJ)": 68.6, "PBE0-D3(BJ)": 64.0, "r²SCAN-D4": 62.2}, {"member": "SiH(CH3)3 + BH3 → SiH2(CH3)2 + BH2CH3", "ωB97M-V": 45.3, "PW6B95-D3(BJ)": 37.2, "PBE0-D3(BJ)": 29.6, "r²SCAN-D4": 35.1}, {"member": "SiH(CH3)3 + CH3C(O)OH → SiH(CH3)2(OC(CH3)(O)) + CH4", "ωB97M-V": 152.9, "PW6B95-D3(BJ)": 152.5, "PBE0-D3(BJ)": 145.3, "r²SCAN-D4": 136.1}, {"member": "SiH(CH3)3 + CH3CH2OH → SiH(CH3)2(OCH2CH3) + CH4", "ωB97M-V": 170.3, "PW6B95-D3(BJ)": 171.8, "PBE0-D3(BJ)": 165.0, "r²SCAN-D4": 159.5}, {"member": "SiH(CH3)3 + CH3OH → SiH(CH3)2(OCH3) + CH4", "ωB97M-V": 170.7, "PW6B95-D3(BJ)": 172.2, "PBE0-D3(BJ)": 165.6, "r²SCAN-D4": 159.6}, {"member": "SiH(CH3)3 + CH3SH → SiH(CH3)2(SCH3) + CH4", "ωB97M-V": 216.8, "PW6B95-D3(BJ)": 208.0, "PBE0-D3(BJ)": 195.4, "r²SCAN-D4": 193.5}, {"member": "SiH(CH3)3 + GeH4 → SiH2(CH3)2 + GeH3CH3", "ωB97M-V": 324.6, "PW6B95-D3(BJ)": 312.7, "PBE0-D3(BJ)": 308.1, "r²SCAN-D4": 312.5}, {"member": "SiH(CH3)3 + H2 → SiH2(CH3)2 + CH4", "ωB97M-V": 295.1, "PW6B95-D3(BJ)": 289.2, "PBE0-D3(BJ)": 275.2, "r²SCAN-D4": 276.7}, {"member": "SiH(CH3)3 + HBr → SiHBr(CH3)2 + CH4", "ωB97M-V": 134.8, "PW6B95-D3(BJ)": 129.9, "PBE0-D3(BJ)": 121.4, "r²SCAN-D4": 121.0}, {"member": "SiH(CH3)3 + HCOOH → SiH(CH3)2(OCHO) + CH4", "ωB97M-V": 156.1, "PW6B95-D3(BJ)": 155.0, "PBE0-D3(BJ)": 148.4, "r²SCAN-D4": 139.0}, {"member": "SiH(CH3)3 + HCl → SiHCl(CH3)2 + CH4", "ωB97M-V": 145.4, "PW6B95-D3(BJ)": 140.9, "PBE0-D3(BJ)": 133.0, "r²SCAN-D4": 130.1}, {"member": "SiH(CH3)3 + HI → SiHI(CH3)2 + CH4", "ωB97M-V": 135.2, "PW6B95-D3(BJ)": 129.2, "PBE0-D3(BJ)": 119.1, "r²SCAN-D4": 121.5}, {"member": "SiH(CH3)3 + N2H4 → SiH(CH3)2(NHNH2) + CH4", "ωB97M-V": 192.1, "PW6B95-D3(BJ)": 192.7, "PBE0-D3(BJ)": 181.8, "r²SCAN-D4": 177.3}, {"member": "SiH(CH3)3 + PH3 → CH3SiH(CH3)PH2 + CH4", "ωB97M-V": 279.9, "PW6B95-D3(BJ)": 268.5, "PBE0-D3(BJ)": 252.5, "r²SCAN-D4": 253.7}, {"member": "SiH(CH3)3 + Si(CH3)3(N(CH3)2) → SiH(CH3)2(N(CH3)2) + Si(CH3)4", "ωB97M-V": 221.1, "PW6B95-D3(BJ)": 217.9, "PBE0-D3(BJ)": 225.0, "r²SCAN-D4": 228.4}, {"member": "SiH(CH3)3 + Si2H6 → CH3SiH(CH3)SiH3 + SiH3CH3", "ωB97M-V": 344.2, "PW6B95-D3(BJ)": 324.5, "PBE0-D3(BJ)": 322.4, "r²SCAN-D4": 328.1}, {"member": "SiH(CH3)3 + Si2H6 → SiH2(CH3)2 + CH3SiH2SiH3", "ωB97M-V": 289.4, "PW6B95-D3(BJ)": 276.4, "PBE0-D3(BJ)": 272.2, "r²SCAN-D4": 279.4}, {"member": "SiH(CH3)3 + SiCl(CH3)3 → SiHCl(CH3)2 + Si(CH3)4", "ωB97M-V": 222.0, "PW6B95-D3(BJ)": 220.3, "PBE0-D3(BJ)": 214.3, "r²SCAN-D4": 217.3}, {"member": "SiH(CH3)3 + SiH2Cl2 → SiHCl(CH3)2 + SiH2ClCH3", "ωB97M-V": 217.9, "PW6B95-D3(BJ)": 210.0, "PBE0-D3(BJ)": 209.5, "r²SCAN-D4": 218.6}, {"member": "SiH(CH3)3 + SiH3N(CH3)2 → SiH(CH3)2(N(CH3)2) + SiH3CH3", "ωB97M-V": 182.7, "PW6B95-D3(BJ)": 182.0, "PBE0-D3(BJ)": 181.2, "r²SCAN-D4": 185.4}, {"member": "SiH(CH3)3 + SiH4 → CH3SiH(CH3)SiH3 + CH4", "ωB97M-V": 320.2, "PW6B95-D3(BJ)": 306.0, "PBE0-D3(BJ)": 288.5, "r²SCAN-D4": 292.5}, {"member": "SiH(CH3)3 + SiH4 → SiH2(CH3)2 + SiH3CH3", "ωB97M-V": 287.6, "PW6B95-D3(BJ)": 275.3, "PBE0-D3(BJ)": 270.1, "r²SCAN-D4": 275.5}, {"member": "SiH(CH3)3 + Zn(C2H5)2 → SiH(CH2CH3)(CH3)2 + Zn(C2H5)(CH3)", "ωB97M-V": 185.7, "PW6B95-D3(BJ)": 179.4, "PBE0-D3(BJ)": 177.9, "r²SCAN-D4": 175.5}], "agreement": {"margin": 4.0, "all methods": {"on_each_member's_sign": {"agree": 24, "disagree": 0}, "on_each_pair's_order": {"agree": 263, "disagree": 1, "too_close_to_tell": 12}}, "PW6B95-D3(BJ) against ωB97M-V": {"on_each_member's_sign": {"agree": 24, "disagree": 0}, "on_each_pair's_order": {"agree": 268, "disagree": 0, "too_close_to_tell": 8}, "mean_difference": -6.47, "mean_absolute_difference_as_percent_of_the_mean_size": 3.3, "mean_absolute_difference_in_changes_between_members_as_percent_of_their_mean_size": 6.9}, "PBE0-D3(BJ) against ωB97M-V": {"on_each_member's_sign": {"agree": 24, "disagree": 0}, "on_each_pair's_order": {"agree": 265, "disagree": 0, "too_close_to_tell": 11}, "mean_difference": -12.9, "mean_absolute_difference_as_percent_of_the_mean_size": 6.5, "mean_absolute_difference_in_changes_between_members_as_percent_of_their_mean_size": 10.0}, "r²SCAN-D4 against ωB97M-V": {"on_each_member's_sign": {"agree": 24, "disagree": 0}, "on_each_pair's_order": {"agree": 263, "disagree": 1, "too_close_to_tell": 12}, "mean_difference": -12.2, "mean_absolute_difference_as_percent_of_the_mean_size": 6.4, "mean_absolute_difference_in_changes_between_members_as_percent_of_their_mean_size": 10.2}}}]}